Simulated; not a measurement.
{"property": "segregation of a dopant, solute or vacancy to a planar fault", "host": "Cu", "host_structure": "fcc", "fault": "top of the slip by 1/2[1 -1 0] on (1 1 0)", "guest": "Zr on a site of Cu", "series": ["Guests on sites of Cu at the top of the slip by 1/2[1 -1 0] on (1 1 0) in fcc Cu"], "definition": "A segregation energy is that of the cell with the guest at a site, less that with it at the reference, 10.8 Å from the fault's middle. A negative one means that the fault binds the guest. The crystal has slipped by 0.50 of the vector, where its energy is highest, so a negative one lowers the barrier to slip.", "method": "r²SCAN, with plane waves and PAW, in a fixed periodic cell of 136 sites, in which the faults lie 22 Å apart and the guest 8.8 Å from its images. The learned potential PET-MAD, which knows no charge, relaxed 15 starts, with the guest or its neighbours pushed off each site. r²SCAN relaxed every atom, from each ideal site, keeping each start's symmetry, with each atomic plane's centre held sideways. The plane waves faded out smoothly about a cutoff of 450 eV, with Gaussian smearing of 0.2 eV, and energies are taken to zero width. It was relaxed on 4×4×1 k-points, and its energy is on 7×7×2. The DFT code's search for lower electronic states ran on each final structure, on the coarser mesh, and included magnetic ones. PBEsol and RPBE repeated the main sites as single points on r²SCAN's structures, at 360 and 360 eV. The structures were scaled by 0.997 for PBEsol and 1.027 for RPBE, which brings the pure host to that functional's own volume. There is no spin–orbit coupling, and no vibration or temperature. Neighbours are listed out to 3.08 Å, or to 1.22 times the nearest one's distance if that is more.", "known_errors": "These segregation energies haven't been checked against measurements. Wider or longer cells, or denser k-meshes, moved the energies of ten substitutional solutes in nonmagnetic elemental metals by 0.005 eV (5%) on average, and at most by 0.02. Larger cells weren't tried in compounds. A search with three times the starts and no symmetry changed one of 13 cases drawn at random, none of them an interstitial, by over 0.01 eV. That was Ni in TiN, by 0.06, which can leave its site in several directions. A metal's expansion is an estimate, corrected by the finer mesh's stress and a guessed stiffness, and can differ by 0.05 Å from its relaxed structure's.", "doubts": ["Some of these results are doubtful; see the notes after them."], "segregation_energy_on_the_site_nearest_the_fault's_middle_eV": {"r2SCAN": -0.351, "PBEsol": -0.323, "RPBE": -0.265}, "agreement": "The methods agree on the sign. They span 0.086, or 27% of their mean size.", "sites": [{"height_ang": -0.75, "segregation_energy_eV": {"r2SCAN": -0.351, "PBEsol": -0.323, "RPBE": -0.265}, "r2SCAN": {"without_the_guest": {"neighbours_ang": "2 Cu at 2.328, 1 Cu at 2.465, 4 Cu at 2.476, 2 Cu at 2.528, 2 Cu at 2.932", "bader_charge_e": -0.02}, "neighbours_ang": "1 Cu at 2.495, 1 Cu at 2.501, 4 Cu at 2.677, 2 Cu at 2.692, 1 Cu at 2.736, 2 Cu at 2.858", "move_off_the_site_ang": 0.22, "bader_charge_e": 1.58, "segregation_on_the_coarser_mesh_eV": -0.379}}, {"height_ang": -1.9, "segregation_energy_eV": {"r2SCAN": -0.269, "PBEsol": -0.267, "RPBE": -0.23}, "r2SCAN": {"without_the_guest": {"neighbours_ang": "4 Cu at 2.476, 2 Cu at 2.528, 4 Cu at 2.551, 1 Cu at 2.557, 2 Cu at 2.932", "bader_charge_e": 0.01}, "neighbours_ang": "6 Cu at 2.630, 2 Cu at 2.675, 2 Cu at 2.681, 1 Cu at 2.738, 2 Cu at 2.847", "move_off_the_site_ang": 0.13, "bader_charge_e": 1.55, "segregation_on_the_coarser_mesh_eV": -0.286}}, {"height_ang": -3.21, "segregation_energy_eV": {"r2SCAN": -0.03}, "r2SCAN": {"without_the_guest": {"neighbours_ang": "1 Cu at 2.465, 1 Cu at 2.514, 4 Cu at 2.520, 2 Cu at 2.528, 4 Cu at 2.551", "bader_charge_e": 0.0}, "neighbours_ang": "1 Cu at 2.596, 2 Cu at 2.619, 4 Cu at 2.637, 4 Cu at 2.642, 1 Cu at 2.650", "move_off_the_site_ang": 0.04, "bader_charge_e": 1.51, "segregation_on_the_coarser_mesh_eV": -0.029}}, {"height_ang": -9.52, "segregation_energy_eV": {"r2SCAN": -0.034}, "r2SCAN": {"without_the_guest": {"neighbours_ang": "12 Cu at 2.529", "bader_charge_e": 0.0}, "neighbours_ang": "2 Cu at 2.619, 8 Cu at 2.631, 2 Cu at 2.641", "move_off_the_site_ang": 0.0, "bader_charge_e": 1.5, "segregation_on_the_coarser_mesh_eV": -0.069}}, {"height_ang": 10.78, "role": "the reference", "stands_at_eV": 0.0, "r2SCAN": {"without_the_guest": {"neighbours_ang": "12 Cu at 2.529", "bader_charge_e": 0.0}, "neighbours_ang": "2 Cu at 2.619, 8 Cu at 2.631, 2 Cu at 2.641", "move_off_the_site_ang": 0.0, "bader_charge_e": 1.51}}], "relaxation_volume_at_the_reference_from_the_cell's_pressure_r2SCAN_ang3": 11.7, "clean_fault_r2SCAN": {"energy_mJ_per_m2": 772, "expansion_along_the_normal_ang": 0.07, "volume_for_each_site_ang3": 11.47}, "perfect_crystal_r2SCAN": {"space_group": "Fm-3m (225)", "unstrained_cell_to_which_the_indices_refer": {"a_ang": 3.576, "b_ang": 3.576, "c_ang": 3.576, "alpha": 90.0, "beta": 90.0, "gamma": 90.0}, "bulk_modulus_at_fixed_shape_and_sites_GPa": 162}, "structures_r2SCAN": {"about": "The atoms are those nearest the guest, in Å from it, with z along the fault's normal.", "cell_ang": [[5.057, -7.151, 0.0], [5.057, 7.151, 0.0], [0.0, -1.788, 21.56]], "at_a_height_of_-0.75_ang": ["Zr 0.000 0.000 0.000", "Cu 0.000 1.937 1.573", "Cu 0.000 -1.947 1.570", "Cu 1.328 1.796 -1.473", "Cu -1.328 1.796 -1.473", "Cu -1.325 -1.801 -1.474", "Cu 1.325 -1.801 -1.474", "Cu 2.674 -0.005 -0.311", "Cu -2.674 -0.005 -0.311", "Cu 0.000 -0.003 -2.736", "Cu 1.241 -0.005 2.574", "Cu -1.241 -0.005 2.574", "Cu 2.415 1.736 1.245", "Cu -2.415 1.736 1.245", "Cu -2.415 -1.743 1.246", "Cu 2.415 -1.743 1.246", "Cu 0.000 3.432 -0.225", "Cu 0.000 -3.441 -0.230", "Cu 2.541 -0.003 -2.736", "Cu -2.541 -0.003 -2.736", "Cu 0.000 1.809 3.902", "Cu 0.000 -1.816 3.900", "Cu 2.530 3.572 -0.207", "Cu -2.530 3.572 -0.207", "Cu 0.000 3.547 -2.720", "Cu 3.829 1.842 -1.392", "Cu -3.829 1.842 -1.392", "Cu 3.791 -0.002 2.376", "Cu -3.791 -0.002 2.376", "Cu 0.000 -3.555 -2.724"], "at_the_reference": ["Zr 0.000 0.000 0.000", "Cu 2.619 0.000 0.000", "Cu -2.619 0.000 0.000", "Cu 1.316 -1.855 1.323", "Cu 1.316 1.855 -1.323", "Cu -1.316 -1.855 1.323", "Cu -1.316 1.855 -1.323", "Cu 1.315 -1.853 -1.328", "Cu 1.315 1.853 1.328", "Cu -1.315 -1.853 -1.328", "Cu -1.315 1.853 1.328", "Cu 0.000 0.002 -2.641", "Cu 0.000 -0.002 2.641", "Cu 0.000 3.539 0.003", "Cu 0.000 -3.539 -0.003", "Cu 2.518 0.000 -2.531", "Cu 2.518 0.000 2.531", "Cu -2.518 0.000 -2.531", "Cu -2.518 0.000 2.531", "Cu -2.528 -3.576 0.000", "Cu -2.528 3.576 0.000", "Cu 3.809 -1.806 1.277", "Cu 3.809 1.806 -1.277", "Cu -3.809 -1.806 1.277", "Cu -3.809 1.806 -1.277", "Cu 0.000 -3.585 2.562", "Cu 0.000 3.585 -2.562", "Cu 0.000 3.586 2.565", "Cu 0.000 -3.586 -2.565", "Cu 1.259 -1.786 3.841"]}, "notes_on_the_results": {"doubts": ["The two farthest sites differ by 0.034 eV, or 10% of the largest energy near the fault, so the reference is that uncertain."]}, "run_times": ["r²SCAN relaxation of the perfect crystal, in the DFT code (1 atoms): 12 s on 8 vCPUs (AMD EPYC).", "r²SCAN single points of the perfect crystal, in the DFT code (17 atoms): 338 s on 8 vCPUs (AMD EPYC).", "r²SCAN relaxations and single points along a slip, in the DFT code (17 atoms): 1,095 s on 16 vCPUs (AMD EPYC).", "a search of a guest's sites and forms on the learned potential PET-MAD (136 atoms): 84 s on 16 vCPUs (AMD EPYC).", "r²SCAN runs of the wide cell without a guest, in the DFT code, 2 runs (136 atoms): 290 to 1,100 s each on 16 vCPUs (AMD EPYC 9755, Intel Xeon).", "r²SCAN relaxation and single point of a guest at one site, in the DFT code, 5 runs (136 atoms): 1,219 to 3,560 s each on 16 vCPUs (AMD EPYC 9755, AMD EPYC 9R45, Intel Xeon).", "PBEsol search for the perfect crystal's volume, in the DFT code (1 atoms): 4 s on 8 vCPUs (AMD EPYC).", "PBEsol single points on r²SCAN's structures, in the DFT code, 3 runs (136 atoms): 603 to 1,669 s each on 16 vCPUs (Intel Xeon 6975P-C, Intel Xeon Platinum 8259CL).", "RPBE search for the perfect crystal's volume, in the DFT code (1 atoms): 6 s on 8 vCPUs (AMD EPYC).", "RPBE single points on r²SCAN's structures, in the DFT code, 3 runs (136 atoms): 620 to 802 s each on 16 vCPUs (Intel Xeon, Intel Xeon 6975P-C)."]}